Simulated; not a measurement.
{"title": "Ordered monolayers of R–NH₂ (R = octyl) on bare RuAl(110)", "method": "Plane-wave PAW DFT in VASP 6.6.1, at 0 K with no vibrations. rev-vdW-DF2 relaxed the structures, and r²SCAN+rVV10, optB88-vdW and BEEF-vdW are single points on those. The three vdW-DFs use VASP's recommended PAW datasets at 500 eV, and r²SCAN+rVV10 harder ones at 600 eV. The single points have real-space projectors, a dipole correction and on a metal a finer mesh of k-points than the relaxations. Smearing is Gaussian, of 0.15 eV on a metal and otherwise 0.03, and energies are extrapolated to none. At each density, rigid molecules with extended chains were packed from random starts, the learned potential PET-MAD-S with D3 relaxed and varied the best of those, and DFT relaxed the lowest few. The free molecule is the lowest of up to four conformers, with its chain extended.", "known_errors": "This kind of calculation missed our marks against measured monolayers, each of which was compared at its measured density, or else at the one with the lowest energy per molecule. For 33 layers the change of work function was off by 0.5 to 0.6 eV (69 to 87%, by the functional), mostly too negative, which is about as poor as guessing one value. Only 8 of those were measured from a clean face, and there rev-vdW-DF2 was off by 0.4 eV (56%). The tilts of 22 were off by 23° (109%), mostly too large. The thicknesses of 13 were off by 18%, and the densities of 18 by 19%, both mostly too small. The energies are unchecked. A second, harder search of 55 random layers found a packing over 0.1 eV lower for 3 of them, by up to 0.3 eV (16%). It moved their changes of work function, which depend strongly on the packing, by about 0.14 eV (12%) on average, and by up to 1.6 eV. Finer k-points moved 16 layers' energies by at most 0.02 eV (0.3% on average). The layer is a perfect crystal with at most three molecules in its cell, on a flat face. So small a cell can space the heads unevenly, which overstates a layer's crowding. A real layer has disordered chains, domains and pinholes, and may rebuild the face, as thiolates do on Cu, Ag and Au by binding adatoms. The search started from the stated form of the head, with acidic protons free to move, so another form may be lower. No barrier to forming the layer, or to its falling apart, was calculated. The energies leave out the entropy that a gas loses on binding, and any solvent, so they don't by themselves say which density forms. ", "face": {"name": "bare RuAl(110)", "made": "The slab was cut from the bulk crystal, with 4 atomic layers. The lowest 2 are held at the bulk's places. It keeps the lattice constants of r²SCAN+rVV10, and was relaxed again in each layer's own cell.", "caveat": "In r²SCAN+rVV10 this slab is slightly lower with weak magnetic moments, which may be an artefact of the functional."}, "molecule": {"formula": "C₈H₁₉N", "smiles": "NCCCCCCCC", "R": "octyl"}, "equation": "R–NH₂ → RNH₂*", "notation": "* marks what is on the face, and a negative energy is downhill from the clean face and the gas. A tilt is from the face's normal, and the thickness runs from the clean face's highest atom to each molecule's highest, both other than H, and is averaged over the cell's molecules. The change of work function is that of the vacuum level over the face, against that under the slab.", "layers": [{"molecules_per_nm²": 5.32, "area_per_molecule_Å²": 18.8, "molecules_in_the_cell": 2, "k_points": "6×8", "energy_of_the_equation_per_molecule_eV": {"rev-vdW-DF2": -1.5, "r²SCAN+rVV10": -1.59, "optB88-vdW": -1.76, "BEEF-vdW": -1.06}, "energy_per_area_in_rev-vdW-DF2_eV_per_nm²": -8.0, "change_of_work_function_eV": {"rev-vdW-DF2": -3.15, "r²SCAN+rVV10": -3.25, "optB88-vdW": -3.15, "BEEF-vdW": -3.06}, "work_function_of_the_clean_slab_eV": {"rev-vdW-DF2": 4.95, "r²SCAN+rVV10": 4.81, "optB88-vdW": 4.91, "BEEF-vdW": 4.91}, "tilt_of_each_tail_degrees": [19, 20], "thickness_Å": 11.8, "gauche_bonds_within_the_cell's_tails": 0, "each_molecule's_bonds_to_the_face_Å": ["N–Ru 2.28", "N–Ru 2.26"], "packings_relaxed_with_the_potential": 80, "DFT's_other_packings_above_it_eV_per_molecule": [0.01, 0.11]}, {"molecules_per_nm²": 3.99, "area_per_molecule_Å²": 25.1, "molecules_in_the_cell": 1, "k_points": "9×9", "energy_of_the_equation_per_molecule_eV": {"rev-vdW-DF2": -1.63, "r²SCAN+rVV10": -1.75, "optB88-vdW": -1.88, "BEEF-vdW": -1.09}, "energy_per_area_in_rev-vdW-DF2_eV_per_nm²": -6.5, "change_of_work_function_eV": {"rev-vdW-DF2": -2.61, "r²SCAN+rVV10": -2.67, "optB88-vdW": -2.6, "BEEF-vdW": -2.57}, "work_function_of_the_clean_slab_eV": {"rev-vdW-DF2": 4.96, "r²SCAN+rVV10": 4.81, "optB88-vdW": 4.92, "BEEF-vdW": 4.91}, "tilt_of_each_tail_degrees": [49], "thickness_Å": 8.9, "gauche_bonds_within_the_cell's_tails": 0, "each_molecule's_bonds_to_the_face_Å": ["N–Ru 2.24"], "packings_relaxed_with_the_potential": 80, "DFT's_other_packings_above_it_eV_per_molecule": [0.03, 0.09]}, {"molecules_per_nm²": 3.19, "area_per_molecule_Å²": 31.3, "molecules_in_the_cell": 2, "k_points": "4×8", "energy_of_the_equation_per_molecule_eV": {"rev-vdW-DF2": -1.71, "r²SCAN+rVV10": -1.81, "optB88-vdW": -1.94, "BEEF-vdW": -1.2}, "energy_per_area_in_rev-vdW-DF2_eV_per_nm²": -5.5, "change_of_work_function_eV": {"rev-vdW-DF2": -2.31, "r²SCAN+rVV10": -2.38, "optB88-vdW": -2.3, "BEEF-vdW": -2.26}, "work_function_of_the_clean_slab_eV": {"rev-vdW-DF2": 4.96, "r²SCAN+rVV10": 4.82, "optB88-vdW": 4.92, "BEEF-vdW": 4.91}, "tilt_of_each_tail_degrees": [54, 61], "thickness_Å": 7.7, "gauche_bonds_within_the_cell's_tails": 0, "each_molecule's_bonds_to_the_face_Å": ["N–Ru 2.23", "N–Ru 2.25"], "packings_relaxed_with_the_potential": 80, "DFT's_other_packings_above_it_eV_per_molecule": [0.05, 0.05]}], "between_the_densities": {"molecules_per_nm²_with_the_lowest_energy_per_molecule": {"rev-vdW-DF2": 3.19, "r²SCAN+rVV10": 3.19, "optB88-vdW": 3.19, "BEEF-vdW": 3.19}, "one_density_is_within_0.05_eV_of_the_lowest_in_every_method": true, "energy_of_each_added_molecule_eV": {"from 3.19 to 3.99 per nm²": {"rev-vdW-DF2": -1.3, "r²SCAN+rVV10": -1.5, "optB88-vdW": -1.7, "BEEF-vdW": -0.7}, "from 3.99 to 5.32 per nm²": {"rev-vdW-DF2": -1.1, "r²SCAN+rVV10": -1.1, "optB88-vdW": -1.4, "BEEF-vdW": -1.0}}, "note": "An added molecule's energy is a small difference between two layers, which magnifies their errors several times."}, "structure_of_one_layer": {"molecules_per_nm²": 5.32, "cell_Å": [[-5.954, 4.21, 0.0], [-2.977, -4.21, 0.0], [0.0, 0.0, 36.0]], "atoms_Å": ["Ru -2.98 2.10 1.00 held", "Al -1.49 0.00 1.00 held", "Ru -2.98 0.00 3.10 held", "Al -4.47 -2.10 3.10 held", "Ru -2.98 2.10 5.19", "Al -4.49 0.00 5.22", "Ru -5.90 0.02 7.45", "Al -4.45 2.14 7.29", "Ru -2.98 -2.10 1.00 held", "Al -7.44 0.00 1.00 held", "Ru 0.00 0.00 3.10 held", "Al -1.49 -2.10 3.10 held", "Ru -2.97 -2.10 5.19", "Al -1.46 -0.00 5.20", "Ru -2.95 -0.00 7.26", "Al -4.45 -2.09 7.25", "Ru -5.95 2.10 1.00 held", "Al -4.47 0.00 1.00 held", "Ru -5.95 0.00 3.10 held", "Al -4.47 2.10 3.10 held", "Ru -5.95 2.10 5.21", "Al -7.45 -0.00 5.28", "Ru -3.05 -4.23 7.46", "Al -1.50 -2.15 7.28", "N -5.56 -0.21 9.69", "C -5.73 0.87 10.68", "C -5.95 0.35 12.10", "C -6.29 1.45 13.11", "C -6.65 0.91 14.49", "C -7.04 2.00 15.49", "C -7.40 1.44 16.87", "C -7.76 2.52 17.89", "C -8.07 1.95 19.27", "H -4.57 -0.48 9.61", "H -6.09 -1.04 9.95", "H -6.58 1.50 10.37", "H -4.83 1.51 10.63", "H -6.79 -0.38 12.08", "H -5.06 -0.21 12.44", "H -7.14 2.05 12.72", "H -5.43 2.15 13.20", "H -7.50 0.20 14.39", "H -5.81 0.33 14.89", "H -6.20 2.72 15.60", "H -7.89 2.58 15.10", "H -6.55 0.85 17.26", "H -8.24 0.74 16.77", "H -8.63 3.09 17.52", "H -6.93 3.24 17.97", "H -7.20 1.43 19.69", "H -8.90 1.22 19.22", "H -8.37 2.74 19.98", "N -3.06 -4.03 9.70", "C -4.26 -3.94 10.56", "C -3.95 -3.38 11.95", "C -5.14 -3.36 12.90", "C -4.77 -2.81 14.28", "C -5.92 -2.82 15.29", "C -5.52 -2.31 16.67", "C -6.66 -2.32 17.69", "C -6.23 -1.86 19.08", "H -2.54 -3.14 9.75", "H -2.43 -4.76 10.04", "H -4.70 -4.96 10.62", "H -5.00 -3.33 10.02", "H -3.13 -3.96 12.41", "H -3.56 -2.34 11.83", "H -5.54 -4.39 13.02", "H -5.97 -2.76 12.47", "H -3.93 -3.41 14.69", "H -4.39 -1.78 14.17", "H -6.76 -2.20 14.90", "H -6.32 -3.85 15.38", "H -5.12 -1.28 16.58", "H -4.68 -2.93 17.06", "H -7.08 -3.34 17.75", "H -7.48 -1.68 17.31", "H -5.80 -0.84 19.05", "H -5.47 -2.53 19.50", "H -7.08 -1.84 19.78"]}, "run_times": ["rev-vdW-DF2 relaxation of a molecule in VASP, with the learned potential PET-MAD-S choosing the steps, 2 runs (28 atoms): 209 to 240 s each on 32 vCPUs (AMD EPYC, Intel Xeon).", "single points of a molecule in VASP, in rev-vdW-DF2, optB88-vdW, BEEF-vdW (28 atoms): 288 s on 32 vCPUs (AMD EPYC).", "single points of a molecule in VASP, in r²SCAN+rVV10 (28 atoms): 267 s on 32 vCPUs (AMD EPYC).", "search over packings with the learned potential PET-MAD-S and D3, 2 runs (80 to 96 atoms): 332 to 414 s each on 32 vCPUs (AMD EPYC, Intel Xeon).", "rev-vdW-DF2 relaxation in VASP, with the learned potential PET-MAD-S choosing the steps, 6 runs (80 to 96 atoms): 997 to 3,121 s each on 32 vCPUs (AMD EPYC, Intel Xeon).", "rev-vdW-DF2 relaxation in VASP, with the learned potential PET-MAD-S choosing the steps, 12 runs (16 to 44 atoms): 438 to 2,171 s each on 16 vCPUs (AMD EPYC, Intel Xeon).", "single points in VASP, in rev-vdW-DF2, optB88-vdW, BEEF-vdW, 4 runs (80 to 96 atoms): 1,697 to 4,638 s each on 32 vCPUs (AMD EPYC).", "single points in VASP, in rev-vdW-DF2, optB88-vdW, BEEF-vdW, 8 runs (16 to 44 atoms): 1,191 to 4,123 s each on 16 vCPUs (AMD EPYC, Intel Xeon).", "single points in VASP, in r²SCAN+rVV10, 6 runs (16 to 96 atoms): 1,378 to 4,649 s each on 32 vCPUs (AMD EPYC, Intel Xeon).", "single points in VASP, in rev-vdW-DF2, with spin, 2 runs (80 to 96 atoms): 1,135 to 1,231 s each on 32 vCPUs (AMD EPYC).", "search over packings with the learned potential PET-MAD-S and D3 (44 atoms): 258 s on 16 vCPUs (AMD EPYC).", "single points in VASP, in rev-vdW-DF2, with spin (44 atoms): 854 s on 16 vCPUs (AMD EPYC)."]}